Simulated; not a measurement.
{"formula": "Gd6BiO12", "space_group": "R-3", "property": "phonon spectrum", "method": {"name": "harmonic phonons by finite displacements in r²SCAN", "program": "The DFT code for the forces and phonopy 4.13 for the interpolation, with our own scripts for the force constants and sums", "known_error": "In our tests on crystals that r²SCAN makes magnetic metals, the highest optical frequency at Γ, without any longitudinal shift, was typically 4% from the measured one and at worst 19% (12 crystals), but it gave a stable ferromagnet (hcp Co) a large imaginary mode in two programs."}, "notes": ["The force constants are from frozen waves at 4 distinct wavevectors, on a superlattice that is at least 13 Å across.", "The electrons are smeared by 0.15 eV, which weakens any anomaly that comes from the Fermi surface.", "The sums over the modes are given whether or not the crystal survives to each temperature, and leave out anharmonicity, thermal expansion, the electrons' part and the spins' part.", "The k-points can move a metal's low modes far: in our tests a denser mesh raised one by half in one metal, and made a large imaginary one real in another.", "An instability that the Fermi surface causes between the calculated wavevectors could be missed, as could a weak one to a uniform strain.", "The Debye temperature is that of a Debye spectrum with the same mean frequency, and can lie far from the usual one, which rests on the sound waves.", "The dispersion's lines are in the reciprocal axes of the conventional cell, and run from Γ up to the wave that doubles the primitive cell. A point with * is interpolated, which is least sure for the lowest branches, and can make a real mode imaginary.", "Wavevectors q are in the reciprocal axes of the conventional cell. After ≡ comes the shortest equivalent one.", "The vibrations are calculated without spin–orbit coupling, which can shift them with such heavy atoms.", "The remaining notes are on the crystal's structure and ground state.", "Without a U, r²SCAN can turn an insulating oxide or halide with moments into a metal.", "r²SCAN can choose the wrong magnetic order in a metal."], "caution": "Some of these results are doubtful; see the notes after them.", "structure": {"cell": {"a": 10.024, "c": 9.479}, "sites": [["Gd", "18f", 0.0464, 0.2571, 0.6489], ["Bi", "3a", 0, 0, 0], ["O", "18f", 0.0348, 0.2225, 0.3997], ["O", "18f", 0.0419, 0.2001, 0.8891]], "relaxed_in": "r²SCAN", "starting_structure": "a guess, made by putting other elements into another crystal's structure, and relaxing or resizing it with learned potentials"}, "values": {"has_imaginary_modes": false, "highest_frequency_cm-1": 617, "optical_frequencies_at_gamma_cm-1": [96, 96, 104, 114, 114, 114, 121, 129, 129, 135, 135, 140, 154, 162, 162, 164, 164, 176, 238, 238, 243, 243, 256, 258, 299, 299, 300, 313, 313, 320, 324, 324, 331, 331, 359, 361, 368, 368, 377, 377, 378, 403, 436, 452, 468, 468, 494, 494, 511, 544, 544, 553, 553, 617], "frequencies_at_zone_boundary_cm-1": {"q = (1/2, 0, 1/2)": [62, 70, 72, 78, 90, 93, 101, 106, 116, 118, 120, 124, 126, 139, 146, 146, 160, 162, 166, 167, 184, 218, 243, 247, 255, 261, 284, 290, 295, 300, 301, 305, 307, 323, 324, 336, 346, 354, 356, 362, 370, 371, 390, 402, 403, 414, 431, 459, 490, 496, 504, 513, 513, 544, 545, 572, 615], "q = (0, 1/2, 1) ≡ (1/2, 1/2, 0)": [71, 79, 79, 86, 88, 98, 99, 100, 108, 116, 120, 125, 135, 136, 148, 150, 156, 157, 167, 171, 184, 211, 233, 252, 261, 268, 272, 286, 287, 296, 301, 305, 309, 314, 318, 332, 338, 353, 358, 365, 372, 388, 398, 400, 410, 412, 423, 460, 476, 479, 494, 513, 532, 538, 560, 573, 611], "q = (0, 0, 3/2) ≡ (0, 1, 1/2)": [82, 82, 92, 102, 102, 102, 105, 106, 106, 112, 112, 117, 118, 118, 149, 149, 159, 159, 164, 168, 187, 208, 225, 225, 256, 256, 268, 282, 282, 287, 301, 301, 313, 314, 314, 322, 360, 360, 368, 368, 369, 383, 386, 386, 419, 459, 459, 461, 468, 468, 485, 509, 509, 522, 577, 577, 606]}, "dispersion_cm-1": {"(ζ, 0, 0)": {"ζ = 0": [0, 0, 0, 96, 96, 104, 113, 113, 114, 121, 129, 129, 135, 135, 140, 154, 162, 162, 164, 164, 176, 238, 238, 243, 243, 256, 258, 299, 299, 300, 313, 313, 320, 324, 324, 331, 331, 359, 361, 368, 368, 377, 377, 378, 403, 436, 452, 468, 468, 495, 495, 511, 544, 544, 553, 553, 617], "ζ = 3/4*": [69, 74, 79, 84, 92, 95, 99, 106, 116, 117, 121, 123, 128, 133, 144, 153, 159, 161, 163, 169, 183, 216, 234, 237, 265, 271, 277, 284, 287, 297, 297, 301, 309, 315, 320, 325, 348, 353, 358, 368, 371, 382, 389, 400, 403, 420, 445, 456, 471, 482, 491, 516, 527, 536, 567, 569, 612], "ζ = 3/2": [71, 79, 79, 86, 88, 98, 99, 100, 108, 116, 120, 125, 135, 136, 148, 150, 156, 157, 167, 171, 184, 211, 233, 252, 261, 268, 272, 286, 287, 296, 301, 305, 309, 314, 318, 332, 338, 353, 358, 365, 372, 388, 398, 400, 410, 412, 423, 460, 476, 479, 494, 513, 532, 538, 560, 573, 611]}, "(ζ, ζ, 0)": {"ζ = 0": [0, 0, 0, 96, 96, 104, 113, 113, 114, 121, 129, 129, 135, 135, 140, 154, 162, 162, 164, 164, 176, 238, 238, 243, 243, 256, 258, 299, 299, 300, 313, 313, 320, 324, 324, 331, 331, 359, 361, 368, 368, 377, 377, 378, 403, 436, 452, 468, 468, 495, 495, 511, 544, 544, 553, 553, 617], "ζ = 1/3*": [56, 57, 87, 93, 95, 97, 99, 106, 112, 113, 117, 125, 128, 130, 149, 153, 159, 162, 166, 171, 181, 218, 237, 249, 260, 266, 270, 283, 290, 297, 301, 307, 310, 316, 326, 332, 348, 352, 354, 361, 369, 384, 391, 393, 413, 417, 431, 450, 475, 489, 498, 515, 534, 536, 559, 569, 613], "ζ = 1/2": [71, 79, 79, 86, 88, 98, 99, 100, 108, 116, 120, 125, 135, 136, 148, 150, 156, 157, 167, 171, 184, 211, 233, 252, 261, 268, 272, 286, 287, 296, 301, 305, 309, 314, 318, 332, 338, 353, 358, 365, 372, 388, 398, 400, 410, 412, 423, 460, 476, 479, 494, 513, 532, 538, 560, 573, 611]}, "(0, 0, ζ)": {"ζ = 0": [0, 0, 0, 96, 96, 104, 113, 113, 114, 121, 129, 129, 135, 135, 140, 154, 162, 162, 164, 164, 176, 238, 238, 243, 243, 256, 258, 299, 299, 300, 313, 313, 320, 324, 324, 331, 331, 359, 361, 368, 368, 377, 377, 378, 403, 436, 452, 468, 468, 495, 495, 511, 544, 544, 553, 553, 617], "ζ = 3/4*": [61, 61, 86, 86, 89, 90, 97, 97, 120, 120, 124, 127, 133, 141, 141, 148, 156, 156, 167, 167, 186, 227, 236, 236, 263, 263, 290, 292, 292, 297, 297, 308, 313, 313, 317, 324, 343, 343, 356, 367, 367, 390, 395, 395, 405, 434, 434, 454, 472, 495, 495, 505, 532, 532, 565, 565, 614], "ζ = 3/2": [82, 82, 92, 102, 102, 102, 105, 106, 106, 112, 112, 117, 118, 118, 149, 149, 159, 159, 164, 168, 187, 208, 225, 225, 256, 256, 268, 282, 282, 287, 301, 301, 313, 314, 314, 322, 360, 360, 368, 368, 369, 383, 386, 386, 419, 459, 459, 461, 468, 468, 485, 509, 509, 522, 577, 577, 606]}}, "density_of_states": {"bin_width_cm-1": 40, "percent_of_modes": [0, 4, 15, 11, 7, 4, 7, 13, 8, 9, 5, 4, 6, 4, 2, 2]}, "mean_frequency_cm-1": 285, "mean_frequency_by_element_cm-1": {"Gd": 131, "Bi": 161, "O": 373}, "debye_temperature_of_the_mean_frequency_K": 547, "widest_gap_cm-1": 29, "branch_groups": [{"branches": 21, "range_cm-1": [0, 187], "kinetic_energy_percent": {"Gd": 81, "Bi": 12}}, {"branches": 35, "range_cm-1": [208, 577], "kinetic_energy_percent": {"O": 96}}, {"branches": 1, "range_cm-1": [606, 617], "kinetic_energy_percent": {"O": 99}}], "zero_point_energy_meV_per_atom": 53.1, "vibrational_free_energy_meV_per_atom": {"50 K": 53, "100 K": 51, "200 K": 39, "298 K": 19, "600 K": -82, "1000 K": -273}, "vibrational_entropy_J_per_K_mol_atoms": {"50 K": 1.8, "100 K": 6.4, "200 K": 15.9, "298 K": 23.6, "600 K": 39.3, "1000 K": 51.7}, "isochoric_heat_capacity_J_per_K_mol_atoms": {"50 K": 4.0, "100 K": 9.8, "200 K": 17.4, "298 K": 20.8, "600 K": 23.8, "1000 K": 24.5}, "isochoric_specific_heat_at_298_K_J_per_g_K": 0.294, "mean_on_site_force_constant_N_per_m": {"Gd": 189, "Bi": 442, "O": 143}, "rms_displacement_along_one_axis_at_298_K_Å": {"Gd": 0.067, "Bi": 0.056, "O": 0.082}, "rms_displacement_along_one_axis_at_0_K_Å": {"Gd": 0.031, "Bi": 0.026, "O": 0.057}, "rms_displacement_by_axis_at_298_K_Å": {"Gd": {"c": 0.065, "perpendicular to c": 0.068}, "Bi": {"c": 0.058, "perpendicular to c": 0.055}, "O": {"c": 0.081, "perpendicular to c": 0.082}}}, "ground_state": {"method": "r²SCAN", "program": "dft", "energy_above_hull_meV_per_atom": 4, "magnetic_order": "ferromagnetic"}, "notes_on_the_results": {"notes": ["The zone's boundary is listed only where a wave doubles the cell. The softest mode there has 66% of its kinetic energy on Gd, 24% on Bi and 10% on O, and moves the atoms mostly perpendicular to c.", "It's calculated as a metal, without LO–TO splitting, so if the real crystal has a gap, the top of each band of modes may be too low.", "The forces are those of its calculated ferromagnetic order at 0 K.", "The remaining notes are on the crystal's structure and ground state.", "The ground state's Fermi level lies about 0.1 eV below a gap of about 2.1 eV, with 1 hole between them for every 19 atoms."]}, "run_times": {"this_property": ["r²SCAN single point, 92 runs (spin-polarised): from 49 s (19 atoms, 432 k-points) to 8.7 min (38 atoms, 216 k-points) on 16 vCPUs, summing to 6.3 h.", "phonopy, phonon spectrum and thermal properties from given force constants (19 atoms): 3 s on 4 vCPUs (AMD EPYC).", "phonopy, phonon density of states from given force constants (19 atoms): 2 s on 4 vCPUs (AMD EPYC).", "phonopy, phonon dispersion from given force constants (19 atoms): 2 s on 4 vCPUs (AMD EPYC).", "Together these used 101 vCPU-hours."]}}